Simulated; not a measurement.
{"formula": "TaRu2P", "space_group": "Pnma", "property": "Bader charges", "method": {"name": "r²SCAN, with Bader's analysis of the density", "program": "our DFT code", "known_error": "In our tests on over 100 crystals, our DFT code's and VASP's mean charges of an element differed by 0.01 e in the median, and by about 0.3 e at most, in perchlorates, where our DFT code's match a calculation with all the electrons."}, "notes": ["A Bader charge is not an oxidation state: in a salt it's usually smaller, and in an alloy it also counts how the atoms share the space.", "Our own script averages the atoms' charges, and gives any maximum of the density on a bond between two like atoms of a non-metal or metalloid to those atoms.", "Electrons between the atoms, as in an electride, count as an atom's unless the density has a maximum there.", "The values leave out spin–orbit coupling."], "values": {"mean_charges_e": {"Ta": 1.46, "Ru": -0.39, "P": -0.67}, "mean_basin_volumes_Å3": {"Ta": 13.0, "Ru": 14.9, "P": 13.3}}, "structure": {"cell": {"a": 6.17, "b": 3.906, "c": 9.306}, "sites": [["Ta", "4c", 0.2441, 0.25, 0.1762], ["Ru", "4c", 0.3404, 0.25, 0.4787], ["Ru", "4c", 0.4519, 0.25, 0.9028], ["P", "4c", 0.0751, 0.25, 0.8326]], "relaxed_in": "r²SCAN", "starting_structure": "a guess, made by putting other elements into another crystal's structure, and relaxing or resizing it with learned potentials"}, "ground_state": {"method": "r²SCAN", "program": "our DFT code", "energy_above_hull_meV_per_atom": 0, "magnetic_order": "none"}, "run_times": {"this_property": ["Our DFT code, r²SCAN single point with Bader charges (16 atoms, 384 k-points): 23 s on 16 vCPUs (AMD EPYC)."]}}